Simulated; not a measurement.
{"formula": "Mg4PdAg", "space_group": "F-43m", "property": "orbital make-up of the electronic states", "method": {"name": "r²SCAN, with Löwdin's projections of the states", "program": "our DFT code", "known_error": "In our tests on 61 crystals, our DFT code and VASP agreed within 0.05 eV on a centre and 1 point on a share nine times in ten, but another choice of orbitals often changes a share by 10 to 60% of itself, and typically moves a centre by 0.1 eV, or by 0.3 for an early metal's d and 0.7 for a metal's p."}, "notes": ["Our DFT code projects the states on free atoms' orbitals, made orthogonal by Löwdin's method, and our own script averages over energy, so counts and shares are approximate.", "A shell's centre is the mean energy of the middle 80% of its filled states, over all its element's atoms, and its marks are the means around their 10% and 90% points. Its count includes its share of the bonds, so a formally empty shell has one too.", "Energies are from the Fermi level, and states are counted down to −12 eV. A shell may have gaps between its marks, so its centre is a mean and needn't be a level. Weight in a distant band can pull a mark far out, and the centre too.", "Densities of states are of both spins, and are converged to about 5%, except beside narrow peaks and in dips. Those at the Fermi level are averaged over about 0.1 eV, so beside a steep edge they take in its tail."], "caution": "Some of these results are doubtful; see the notes after them.", "values": {"filled_shells": {"Pd 4d": {"electrons_per_atom": 9.7, "centre_eV": -3.18, "lower_mark_eV": -4.0, "upper_mark_eV": -2.3}, "Ag 4d": {"electrons_per_atom": 9.9, "centre_eV": -5.47, "lower_mark_eV": -6.1, "upper_mark_eV": -4.7}}, "states_at_the_fermi_level_per_eV_per_atom": 0.42, "mean_states_per_eV_per_atom_in_ranges_from_the_fermi_level": {"−1.5 to 0 eV": 0.35, "−0.3 to 0 eV": 0.43, "0 to 0.3 eV": 0.29, "0 to 1.5 eV": 0.25}, "shares_at_the_fermi_level_percent": {"Pd 4d": 5, "Ag 4d": 1, "the rest": 93}, "states_at_the_fermi_level_per_eV_per_atom_of_its_element": {"Pd 4d": 0.13, "Ag 4d": 0.032}}, "structure": {"cell": {"a": 12.218}, "sites": [["Mg", "16e", 0.1178, 0.1178, 0.1178], ["Mg", "24f", 0.3044, 0, 0], ["Mg", "24g", 0.5618, 0.25, 0.25], ["Pd", "16e", 0.9059, 0.9059, 0.9059], ["Ag", "16e", 0.3374, 0.3374, 0.3374]], "relaxed_in": "r²SCAN", "starting_structure": "a guess, made by putting other elements into another crystal's structure, and relaxing or resizing it with learned potentials"}, "ground_state": {"method": "r²SCAN", "program": "our DFT code", "energy_above_hull_meV_per_atom": 0, "magnetic_order": "none"}, "notes_on_the_results": {"notes": ["Within 1.5 eV of the Fermi level the density of states, per eV and atom and averaged over about 0.1 eV, is highest (0.47) at −0.20 eV. Within 1.5 eV of the Fermi level it is lowest (0.19) at +1.35 eV.", "The rest of the states lies in shells that aren't named, such as most elements' outer s, or in no orbital, as between the atoms. At the Fermi level it is so large that the named shells are a poor description. Most metals' empty p shells aren't projected on, so their neighbours' counts and shares take in part of that weight."]}, "run_times": {"this_property": ["Our DFT code, r²SCAN single point with density of states (24 atoms, 5×5×5 k-mesh, 10×10×10 k-mesh for the density of states): 89 s on 16 vCPUs (Intel Xeon)."]}}